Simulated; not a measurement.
{"series": "Reactions with CH3C(O)OH in the gas: protolysis, by its H–CH3C(O)O, at a precursor's F", "what_changes": "the precursor, which may be a fragment of one or the product of its earlier exchanges, and may never have been made", "about": "These values are gathered from the members' own records, and the series may have further members that aren't given here. A pair of members is compared in the methods that have both. The methods disagree on it if two put it in opposite orders, each by more than any stated margin, and it's otherwise too close to tell if one is within that margin. Signs are counted likewise. A percentage is null where the mean size is within the margin. Agreement between methods doesn't show that they're right.", "quantities": [{"quantity": "the reaction's enthalpy at 298 K, in kJ/mol", "methods_and_checks": ["Single points in def2-TZVPD in PySCF, on ωB97X-D3(BJ) structures (or in a few cases ωB97X-V's) that the learned potential OrbMol-v2 proposed, with harmonic thermal terms. Each is one reaction of free molecules in the gas, which was listed by rule, and the pair may react faster in another way. Against measurements on small molecules, ωB97M-V missed three of our five marks. Its reaction enthalpies are off by 7 kJ/mol on average (8%) in 27 cases with no transition metal, which passed, and by 20 (24%) in 14 with one, which missed. Its 16 rates of abstraction are off threefold on average, which passed. Its 12 other rates are off twentyfold, and their changes between like cases by 106%, which missed. The worst are its only two of transition metals: Ti(NMe2)4 with NH3 is ten million times too slow, for no known reason, and Fe(CO)4 with H2, which changes spin, 20,000 times too fast. Its 20 activation energies are off by 7 kJ/mol (42%), which missed. In that order CCSD(T), which lacks that Ti case, is off by 6%, 16%, elevenfold, eightfold and 21%. Four more cases have no calculated rate. Nearly all the rates are of silanes and germanes, and none is of Mo, W, Ru, Rh or Ir, nor of an exchange between centres, a silylation, an addition to an oxo or a transfer of O."], "members": [{"member": "AlF3 + CH3C(O)OH → Al(CH3C(O)O)F2 + HF", "note": "Its own record has doubts.", "ωB97M-V": -51.1, "PW6B95-D3(BJ)": -52.4, "PBE0-D3(BJ)": -52.2, "r²SCAN-D4": -51.3}, {"member": "GaF3 + CH3C(O)OH → Ga(CH3C(O)O)F2 + HF", "note": "Its own record has doubts.", "ωB97M-V": -60.5, "PW6B95-D3(BJ)": -60.4, "PBE0-D3(BJ)": -59.9, "r²SCAN-D4": -61.3}, {"member": "HfF4 + CH3C(O)OH → Hf(CH3C(O)O)F3 + HF", "note": "Its own record has doubts.", "ωB97M-V": -3.1, "PW6B95-D3(BJ)": -1.1, "PBE0-D3(BJ)": 0.2, "r²SCAN-D4": 1.2}, {"member": "InF3 + CH3C(O)OH → In(CH3C(O)O)F2 + HF", "note": "Its own record has doubts.", "ωB97M-V": -70.1, "PW6B95-D3(BJ)": -69.8, "PBE0-D3(BJ)": -68.8, "r²SCAN-D4": -69.9}, {"member": "IrF6 + CH3C(O)OH → Ir(CH3C(O)O)F5 + HF (IrF6 as a quartet) (Ir(CH3C(O)O)F5 as a quartet)", "note": "Its own record has doubts.", "ωB97M-V": 13.0, "PW6B95-D3(BJ)": 15.0, "PBE0-D3(BJ)": 23.3, "r²SCAN-D4": 30.0}, {"member": "MoF6 + CH3C(O)OH → Mo(CH3C(O)O)F5 + HF", "ωB97M-V": 32.7, "PW6B95-D3(BJ)": 24.4, "PBE0-D3(BJ)": 27.6, "r²SCAN-D4": 33.3}, {"member": "NbF5 + CH3C(O)OH → Nb(CH3C(O)O)F4 + HF", "note": "Its own record has doubts.", "ωB97M-V": -6.4, "PW6B95-D3(BJ)": -4.6, "PBE0-D3(BJ)": -1.7, "r²SCAN-D4": -2.1}, {"member": "PtF6 + CH3C(O)OH → Pt(CH3C(O)O)F5 + HF (PtF6 as a triplet) (Pt(CH3C(O)O)F5 as a triplet)", "note": "Its own record has doubts.", "ωB97M-V": -119.4, "PW6B95-D3(BJ)": -99.4, "PBE0-D3(BJ)": -90.3, "r²SCAN-D4": -47.3}, {"member": "RhF6 + CH3C(O)OH → Rh(CH3C(O)O)F5 + HF (RhF6 as a quartet) (Rh(CH3C(O)O)F5 as a quartet)", "note": "Its own record has doubts.", "ωB97M-V": -106.9, "PW6B95-D3(BJ)": -91.8, "PBE0-D3(BJ)": -80.0, "r²SCAN-D4": -39.8}, {"member": "SiF4 + CH3C(O)OH → SiF3OC(CH3)(O) + HF", "note": "Its own record has doubts.", "ωB97M-V": 48.9, "PW6B95-D3(BJ)": 50.8, "PBE0-D3(BJ)": 50.1, "r²SCAN-D4": 52.8}, {"member": "TaF5 + CH3C(O)OH → Ta(CH3C(O)O)F4 + HF", "note": "Its own record has doubts.", "ωB97M-V": -18.1, "PW6B95-D3(BJ)": -15.4, "PBE0-D3(BJ)": -12.4, "r²SCAN-D4": -11.5}, {"member": "TiF4 + CH3C(O)OH → Ti(CH3C(O)O)F3 + HF", "ωB97M-V": 24.7, "PW6B95-D3(BJ)": 23.7, "PBE0-D3(BJ)": 25.4, "r²SCAN-D4": 23.8}, {"member": "WOF4 + CH3C(O)OH → WO(CH3C(O)O)F3 + HF", "note": "Its own record has doubts.", "ωB97M-V": 0.8, "PW6B95-D3(BJ)": 2.0, "PBE0-D3(BJ)": 5.2, "r²SCAN-D4": 6.9}], "agreement": {"margin": 4.0, "all methods": {"on_each_member's_sign": {"agree": 10, "disagree": 0, "too_close_to_tell": 3}, "on_each_pair's_order": {"agree": 67, "disagree": 6, "too_close_to_tell": 5}}, "PW6B95-D3(BJ) against ωB97M-V": {"on_each_member's_sign": {"agree": 11, "disagree": 0, "too_close_to_tell": 2}, "on_each_pair's_order": {"agree": 75, "disagree": 0, "too_close_to_tell": 3}, "mean_difference": 2.81, "mean_absolute_difference_as_percent_of_the_mean_size": 10.4, "mean_absolute_difference_in_changes_between_members_as_percent_of_their_mean_size": 11.4}, "PBE0-D3(BJ) against ωB97M-V": {"on_each_member's_sign": {"agree": 10, "disagree": 0, "too_close_to_tell": 3}, "on_each_pair's_order": {"agree": 74, "disagree": 0, "too_close_to_tell": 4}, "mean_difference": 6.31, "mean_absolute_difference_as_percent_of_the_mean_size": 17.0, "mean_absolute_difference_in_changes_between_members_as_percent_of_their_mean_size": 16.9}, "r²SCAN-D4 against ωB97M-V": {"on_each_member's_sign": {"agree": 10, "disagree": 0, "too_close_to_tell": 3}, "on_each_pair's_order": {"agree": 68, "disagree": 6, "too_close_to_tell": 4}, "mean_difference": 13.9, "mean_absolute_difference_as_percent_of_the_mean_size": 33.1, "mean_absolute_difference_in_changes_between_members_as_percent_of_their_mean_size": 36.1}}}, {"quantity": "the enthalpy of the fastest path's highest saddle over the free reactants at 298 K, in kJ/mol", "methods_and_checks": ["Single points in def2-TZVPD in PySCF, on ωB97X-D3(BJ) structures (or in a few cases ωB97X-V's) that the learned potential OrbMol-v2 proposed, with harmonic thermal terms. Each is one reaction of free molecules in the gas, which was listed by rule, and the pair may react faster in another way. Against measurements on small molecules, ωB97M-V missed three of our five marks. Its reaction enthalpies are off by 7 kJ/mol on average (8%) in 27 cases with no transition metal, which passed, and by 20 (24%) in 14 with one, which missed. Its 16 rates of abstraction are off threefold on average, which passed. Its 12 other rates are off twentyfold, and their changes between like cases by 106%, which missed. The worst are its only two of transition metals: Ti(NMe2)4 with NH3 is ten million times too slow, for no known reason, and Fe(CO)4 with H2, which changes spin, 20,000 times too fast. Its 20 activation energies are off by 7 kJ/mol (42%), which missed. In that order CCSD(T), which lacks that Ti case, is off by 6%, 16%, elevenfold, eightfold and 21%. Four more cases have no calculated rate. Nearly all the rates are of silanes and germanes, and none is of Mo, W, Ru, Rh or Ir, nor of an exchange between centres, a silylation, an addition to an oxo or a transfer of O."], "members": [{"member": "AlF3 + CH3C(O)OH → Al(CH3C(O)O)F2 + HF", "note": "Its own record has doubts.", "ωB97M-V": -59.4, "PW6B95-D3(BJ)": -58.2, "PBE0-D3(BJ)": -57.8, "r²SCAN-D4": -63.7}, {"member": "GaF3 + CH3C(O)OH → Ga(CH3C(O)O)F2 + HF", "note": "Its own record has doubts.", "ωB97M-V": -72.4, "PW6B95-D3(BJ)": -68.0, "PBE0-D3(BJ)": -68.9, "r²SCAN-D4": -78.3}, {"member": "HfF4 + CH3C(O)OH → Hf(CH3C(O)O)F3 + HF", "note": "Its own record has doubts.", "ωB97M-V": -30.5, "PW6B95-D3(BJ)": -23.9, "PBE0-D3(BJ)": -25.9, "r²SCAN-D4": -35.6}, {"member": "InF3 + CH3C(O)OH → In(CH3C(O)O)F2 + HF", "note": "Its own record has doubts.", "ωB97M-V": -98.2, "PW6B95-D3(BJ)": -93.2, "PBE0-D3(BJ)": -94.9, "r²SCAN-D4": -104.0}, {"member": "IrF6 + CH3C(O)OH → Ir(CH3C(O)O)F5 + HF (IrF6 as a quartet) (Ir(CH3C(O)O)F5 as a quartet)", "note": "Its own record has doubts.", "ωB97M-V": 102.8, "PW6B95-D3(BJ)": 117.1, "PBE0-D3(BJ)": 132.5, "r²SCAN-D4": 155.0}, {"member": "MoF6 + CH3C(O)OH → Mo(CH3C(O)O)F5 + HF", "ωB97M-V": 32.5, "PW6B95-D3(BJ)": 28.2, "PBE0-D3(BJ)": 30.3, "r²SCAN-D4": 27.5}, {"member": "NbF5 + CH3C(O)OH → Nb(CH3C(O)O)F4 + HF", "note": "Its own record has doubts.", "ωB97M-V": -13.0, "PW6B95-D3(BJ)": -8.8, "PBE0-D3(BJ)": -5.6, "r²SCAN-D4": -15.8}, {"member": "PtF6 + CH3C(O)OH → Pt(CH3C(O)O)F5 + HF (PtF6 as a triplet) (Pt(CH3C(O)O)F5 as a triplet)", "note": "Its own record has doubts.", "ωB97M-V": -22.0, "PW6B95-D3(BJ)": -2.7, "PBE0-D3(BJ)": 12.6, "r²SCAN-D4": 41.8}, {"member": "RhF6 + CH3C(O)OH → Rh(CH3C(O)O)F5 + HF (RhF6 as a quartet) (Rh(CH3C(O)O)F5 as a quartet)", "note": "Its own record has doubts.", "ωB97M-V": -32.1, "PW6B95-D3(BJ)": -12.7, "PBE0-D3(BJ)": 3.9, "r²SCAN-D4": 58.9}, {"member": "SiF4 + CH3C(O)OH → SiF3OC(CH3)(O) + HF", "note": "Its own record has doubts.", "ωB97M-V": 33.0, "PW6B95-D3(BJ)": 35.2, "PBE0-D3(BJ)": 31.3, "r²SCAN-D4": 26.8}, {"member": "TaF5 + CH3C(O)OH → Ta(CH3C(O)O)F4 + HF", "note": "Its own record has doubts.", "ωB97M-V": -24.2, "PW6B95-D3(BJ)": -19.1, "PBE0-D3(BJ)": -15.9, "r²SCAN-D4": -25.2}, {"member": "TiF4 + CH3C(O)OH → Ti(CH3C(O)O)F3 + HF", "ωB97M-V": 16.1, "PW6B95-D3(BJ)": 17.5, "PBE0-D3(BJ)": 19.4, "r²SCAN-D4": 8.6}, {"member": "WF6 + CH3C(O)OH → W(CH3C(O)O)F5 + HF", "note": "Its own record has doubts.", "ωB97M-V": 47.5, "PW6B95-D3(BJ)": 44.1, "PBE0-D3(BJ)": 45.8, "r²SCAN-D4": 41.1}], "agreement": {"margin": 4.0, "all methods": {"on_each_member's_sign": {"agree": 11, "disagree": 2}, "on_each_pair's_order": {"agree": 63, "disagree": 11, "too_close_to_tell": 4}}, "PW6B95-D3(BJ) against ωB97M-V": {"on_each_member's_sign": {"agree": 12, "disagree": 0, "too_close_to_tell": 1}, "on_each_pair's_order": {"agree": 72, "disagree": 2, "too_close_to_tell": 4}, "mean_difference": 5.8, "mean_absolute_difference_as_percent_of_the_mean_size": 15.6, "mean_absolute_difference_in_changes_between_members_as_percent_of_their_mean_size": 13.4}, "PBE0-D3(BJ) against ωB97M-V": {"on_each_member's_sign": {"agree": 11, "disagree": 1, "too_close_to_tell": 1}, "on_each_pair's_order": {"agree": 72, "disagree": 3, "too_close_to_tell": 3}, "mean_difference": 9.75, "mean_absolute_difference_as_percent_of_the_mean_size": 23.6, "mean_absolute_difference_in_changes_between_members_as_percent_of_their_mean_size": 22.9}, "r²SCAN-D4 against ωB97M-V": {"on_each_member's_sign": {"agree": 11, "disagree": 2}, "on_each_pair's_order": {"agree": 63, "disagree": 11, "too_close_to_tell": 4}, "mean_difference": 12.1, "mean_absolute_difference_as_percent_of_the_mean_size": 44.0, "mean_absolute_difference_in_changes_between_members_as_percent_of_their_mean_size": 48.4}}}]}